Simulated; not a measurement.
{"formula": "CsTiSe3", "space_group": "P-1", "property": "band gap", "method": {"name": "HSE06, without phonons or spin–orbit coupling, but for the values that name the coupling", "program": "dft", "known_error": "In our tests on 150 semiconductors to which it gave 1 to 4 eV, HSE06 missed the measured gap by 0.3 eV on average, and was up to about 1 eV too narrow in ionic ones."}, "notes": ["Coordinates of k are in the reciprocal axes of the conventional cell."], "caution": "The crystal's structure or ground state is in some doubt; see the notes after the results.", "structure": {"cell": {"a": 6.605, "b": 6.875, "c": 8.066, "alpha": 91.42, "beta": 114.04, "gamma": 110.29}, "sites": [["Cs", "2i", 0.2246, 0.163, 0.3858], ["Ti", "2i", 0.2227, 0.507, 0.9326], ["Se", "2i", 0.1944, 0.6066, 0.6269], ["Se", "2i", 0.219, 0.6789, 0.2014], ["Se", "2i", 0.3507, 0.2177, 0.9789]], "relaxed_in": "r²SCAN+rVV10", "starting_structure": "a guess, made by putting other elements into another crystal's structure, and relaxing or resizing it with learned potentials"}, "values": {"band_gap_eV": 1.53, "gap_type": "indirect", "valence_top_at": "zone-boundary point k = (0.5, −0.5, 0)", "conduction_bottom_at": "zone-boundary point k = (0.5, 0, −0.5)", "least_direct_gap_eV": 1.65, "least_direct_gap_at": "zone-boundary point k = (0.5, −0.5, 0)", "band_gap_with_spin_orbit_eV": 1.52}, "ground_state": {"method": "r²SCAN+rVV10", "program": "dft", "energy_above_hull_meV_per_atom": 10, "band_gap_eV": 0.94, "magnetic_order": "none"}, "notes_on_the_results": {"notes": ["The gap with spin–orbit coupling is HSE06's, less the 0.01 eV that the coupling takes from the gap in r²SCAN on this structure.", "The remaining notes are on the crystal's structure and ground state.", "The crystal's relaxation moved far from the starting structure."]}, "run_times": {"this_property": ["HSE06 single point with band energies (10 atoms, 48 k-points, bands at 7 k-points): 27 s on 16 vCPUs (Intel Xeon).", "r²SCAN single point (10 atoms, 36 k-points): 11 s on 4 vCPUs (Intel Xeon).", "r²SCAN single point (10 atoms, 144 k-points): 12 s on 16 vCPUs (Intel Xeon).", "r²SCAN single point with band energies, 2 runs (10 atoms, 80 k-points): 13 s (bands at 197 k-points) and 14 s (bands at 37 k-points) on 16 vCPUs (Intel Xeon).", "r²SCAN+SOC single point with band energies (10 atoms, 48 k-points, with a search for the band edges over many further k-points): 34 s on 16 vCPUs (Intel Xeon).", "Together these used 27 vCPU-minutes.", "Of these, the runs added for a study of the band edges with spin–orbit coupling (methods run: r²SCAN, r²SCAN+SOC) used 20 vCPU-minutes.", "A calculation may also rest on runs that weren't added for it."]}}